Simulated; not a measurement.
{"material": "P2₁3 RuSi(100) on P-3m1 MgAl₂C₂(10-11)", "family": "junctions of semiconductors and insulators", "design": {"substrate": "MgAl2C2", "film": "RuSi", "fit": 1}, "method": "One abrupt interface between two stoichiometric slabs in vacuum, at 0 K, with the film strained to the substrate. Indices are on the axes of each space group's standard setting. Each crystal was relaxed beforehand in r²SCAN+rVV10 in VASP. The learned potential PET-MAD ranked its faces and endings, and with D3 chose the arrangement, and but for magnetic metals and some other magnets set the film's thinning and inner displacements and each slab's far face, which DFT holds as they are. r²SCAN+rVV10 in our DFT code (PAW, 480 eV, dipole correction) relaxed up to 6 Å on each side of the interface, and the same atoms of each slab alone, for up to three pairs of endings. The values are those of the pair with the highest work of separation less the cost of its two cuts, which is the potential's less what the bare slabs gain in DFT. Band edges are those of the unstrained bulk crystals in HSE06, plus any spin–orbit shift from r²SCAN in VASP, lined up by the atoms' potentials in each slab's middle, and followed to the interface along any field there.", "check_against_measurements": {"summary": "The valence offsets were compared with published measurements on 103 pairs, whatever face was measured, and the conduction offsets on 40, many of them derived from measured gaps. They were 0.91 and 0.93 eV off (root mean square). Half of the valence offsets were within 0.38 eV, but 19 missed by over 1 eV, and the worst by 3.9 eV. Sorted afterwards, those with a face that is said to be made neutral by a partly filled plane, or with a warning of a field, did no better than predicting no change, and those with a gap of over 6 eV were about 1.2 eV off. The work and the dipole are unchecked. About a fifth of the library was added after this comparison: most of its magnets, ordered alloys and semimetals, every crystal of over 24 atoms, and those with Pr, Nd or a noble gas.", "properties": {"valence offset": {"bar": "missed, with a mean error in a change of 0.92 eV, against a bar of 0.35 and 1.76 for predicting no change", "least_change_taken_as_resolved": "0.95 eV"}, "conduction offset": {"bar": "missed, with a mean error in a change of 0.70 eV, against a bar of 0.35 and 1.42 for predicting no change", "least_change_taken_as_resolved": "0.95 eV"}}}, "warnings": ["Nothing tests how far the two crystals would react in time, or whether this interface could be grown. Other faces, endings or oxygen contents can give very different values."], "caution": "Some of these results are doubtful; see the notes after them.", "substrate": {"formula": "MgAl2C2", "space_group": "P-3m1", "lattice_lengths_A": [3.366, 3.366, 5.76], "face": "(10-11)", "cells_in_the_ending": 1, "outer_planes_before_relaxing": "Al, MgC at 0.7 Å, C at 1.0 Å, Al at 1.6 Å", "on_the_relaxed_bare_face": "each element's outermost atom lies at a depth of 0.0 Å for Al, 0.4 Å for C and 0.6 Å for Mg", "hse06_gap_eV": 2.53, "r2scan_rvv10_gap_without_spin_orbit_coupling_eV": 2.13, "spin_orbit_coupling_included": false, "bare_ionisation_energy_eV": 4.1, "bare_electron_affinity_eV": 1.58}, "film": {"formula": "RuSi", "space_group": "P2_13", "lattice_lengths_A": [4.701, 4.701, 4.701], "face": "(100)", "cells_in_the_ending": 1, "outer_planes_before_relaxing": "RuSi, RuSi at 1.1 Å, RuSi at 2.4 Å", "on_the_relaxed_bare_face": "each element's outermost atom lies at a depth of 0.0 Å for Ru and 0.1 Å for Si", "note": "The lattice lengths are the unstrained crystal's, and the bare levels the strained film's.", "hse06_gap_eV": 0.7, "r2scan_rvv10_gap_without_spin_orbit_coupling_eV": 0.3, "spin_orbit_coupling_included": true, "bare_ionisation_energy_eV": 4.81, "bare_electron_affinity_eV": 4.11}, "fit": "3 cells of RuSi(100) on 3 of MgAl₂C₂(10-11), with [011] along [2-1-1-3], in 65.2 Å² and 225 atoms; the film is strained by +3.4% and −4.9% in the plane and +1.1% along its normal", "values": {"valence_offset_eV": 0.54, "conduction_offset_eV": -1.29, "work_of_separation_J_per_m2": 2.21, "shortest_distance_across_A": 1.95, "interface_dipole_eV": 1.24, "alignment": "straddling (type I), with the lower conduction edge in RuSi and the higher valence edge in RuSi"}, "standard_errors": {}, "definitions": {"valence_offset_eV": "The film's valence edge less the substrate's.", "conduction_offset_eV": "The film's conduction edge less the substrate's.", "work_of_separation_J_per_m2": "The energy to part the interface into two relaxed slabs, with the film still strained.", "shortest_distance_across_A": "The shortest distance between an atom of the substrate and one of the film.", "interface_dipole_eV": "How far joining raises the film's levels against the substrate's, from where a common vacuum level puts them."}, "search": ["the learned potential PET-MAD, with D3's dispersion, relaxed 32 placings, and has a work of separation of 2.53 J/m² for this one", "MgAl₂C₂ ends, before relaxing and in one cell of its face, in Al, MgC at 0.7 Å, C at 1.0 Å, Al at 1.6 Å", "RuSi ends, before relaxing and in one cell of its face, in RuSi, RuSi at 1.1 Å, RuSi at 2.4 Å", "RuSi is chiral, and the search may have laid it in either hand"], "other_endings": [], "bonding": "shortest distance across 1.95 Å (Si–C, the film's atom first); contacts within 1.17 times their covalent radii and 0.7 Å of both atoms' shortest: Si–C 1.5 per nm² at 1.95 Å, Ru–C 4.6 per nm² at 2.06–2.59 Å, Ru–Al 6.1 per nm² at 2.41–2.80 Å, Si–Al 3.1 per nm² at 2.51–2.60 Å, Si–Mg 1.5 per nm² at 2.76 Å, Ru–Mg 1.5 per nm² at 2.87 Å", "structure": {"cell_A": [[1.683, 6.456, 0.0], [-10.099, 0.0, 0.0], [0.0, 0.0, 56.0]], "symbols": "Al C Mg C Al Al C Mg C Al Al C Mg C Al Al C Mg C Al Al C Mg C Al Al C Mg C Al Al C Mg C Al Al C Mg C Al Al C Mg C Al Al C Mg C Al Al C Mg C Al Al C Mg C Al Al C Mg C Al Al C Mg C Al Al C Mg C Al Al C Mg C Al Al C Mg C Al Al C Mg C Al Al C Mg C Al Al C Mg C Al Al C Mg C Al Ru Si Si Ru Ru Si Si Ru Ru Si Si Ru Ru Si Si Ru Ru Si Si Ru Ru Si Si Ru Ru Si Si Ru Ru Si Si Ru Ru Si Si Ru Ru Si Si Ru Ru Si Si Ru Ru Si Si Ru Ru Si Si Ru Ru Si Si Ru Ru Si Si Ru Ru Si Si Ru Ru Si Si Ru Ru Si Si Ru Ru Si Si Ru Ru Si Si Ru Ru Si Si Ru Ru Si Si Ru Ru Si Si Ru Ru Si Si Ru Ru Si Si Ru Ru Si Si Ru Ru Si Si Ru Ru Si Si Ru Ru Si Si Ru Ru Si Si Ru", "substrate_atoms": 105, "positions_from_the_learned_potential_A": [[-6.74, 2.27, 7.54], [-5.05, 3.17, 7.98], [-6.73, 5.13, 8.12], [-6.73, 0.4, 8.36], [-5.05, 1.17, 9.07], [-5.05, 3.65, 9.94], [-6.73, 4.5, 10.62], [-5.05, 6.33, 10.83], [-5.05, 1.69, 11.0], [-6.73, 2.56, 11.62], [-6.73, 4.97, 12.58], [-5.05, 5.82, 13.24], [-5.05, 1.19, 13.4], [-6.73, 3.02, 13.57], [-5.05, 3.87, 14.23], [-5.05, 6.28, 15.18], [-5.05, 0.68, 15.84], [-6.73, 2.51, 16.0], [-5.05, 4.33, 16.17], [-6.73, 5.18, 16.83], [-5.05, 1.14, 17.78], [-6.73, 2.0, 18.44], [-5.05, 3.82, 18.6], [-6.73, 5.65, 18.77], [-6.72, 0.05, 19.41], [-6.69, 2.44, 20.41], [-5.06, 3.35, 21.14], [-6.69, 5.1, 21.15], [-6.7, 0.5, 21.33], [-5.07, 1.3, 22.21], [-5.04, 3.86, 23.13], [-6.8, 4.6, 23.76], [-5.46, 6.29, 24.34], [-5.01, 1.98, 24.11], [-6.89, 2.66, 24.62], [-3.37, 2.27, 7.54], [-1.68, 3.17, 7.98], [-3.36, 5.13, 8.12], [-3.37, 0.4, 8.36], [-1.69, 1.17, 9.07], [-1.68, 3.65, 9.94], [-3.37, 4.5, 10.62], [-1.68, 6.33, 10.83], [-1.68, 1.69, 11.0], [-3.37, 2.56, 11.62], [-3.37, 4.97, 12.58], [-1.68, 5.82, 13.24], [-1.68, 1.19, 13.4], [-3.37, 3.02, 13.57], [-1.68, 3.87, 14.23], [-1.68, 6.28, 15.18], [-1.68, 0.68, 15.84], [-3.37, 2.51, 16.0], [-1.68, 4.33, 16.17], [-3.37, 5.18, 16.83], [-1.68, 1.14, 17.78], [-3.37, 2.0, 18.44], [-1.68, 3.82, 18.6], [-3.37, 5.65, 18.77], [-3.37, 0.05, 19.45], [-3.41, 2.45, 20.43], [-1.71, 3.31, 21.04], [-3.4, 5.18, 21.25], [-3.39, 0.53, 21.39], [-1.69, 1.36, 22.05], [-1.69, 3.83, 22.98], [-3.32, 4.74, 23.8], [-1.38, 6.35, 24.07], [-1.68, 1.88, 23.96], [-3.26, 2.87, 24.78], [-0.0, 2.27, 7.54], [-8.42, 3.17, 7.98], [0.0, 5.13, 8.12], [-0.0, 0.4, 8.36], [-8.42, 1.17, 9.07], [-8.42, 3.65, 9.94], [0.0, 4.5, 10.62], [-8.42, 6.33, 10.83], [-8.42, 1.69, 11.0], [-0.0, 2.56, 11.62], [-0.0, 4.97, 12.58], [-8.42, 5.82, 13.24], [-8.42, 1.19, 13.4], [-0.0, 3.02, 13.57], [-8.42, 3.87, 14.23], [-8.42, 6.28, 15.18], [-8.42, 0.68, 15.84], [-0.0, 2.51, 16.0], [-8.42, 4.33, 16.17], [0.0, 5.18, 16.83], [-8.42, 1.14, 17.78], [0.0, 2.0, 18.44], [-8.42, 3.82, 18.6], [-0.0, 5.65, 18.77], [-0.01, 0.04, 19.43], [-0.0, 2.47, 20.39], [-8.39, 3.33, 20.94], [0.0, 5.14, 21.22], [-0.01, 0.5, 21.34], [-8.4, 1.28, 21.97], [-8.39, 3.76, 22.87], [0.04, 4.62, 23.51], [1.61, 6.31, 23.84], [-8.42, 1.81, 23.79], [0.11, 2.78, 24.49], [-5.48, 5.6, 48.38], [-7.82, 1.48, 48.46], [-5.37, 0.47, 47.55], [0.18, 0.75, 47.58], [-7.35, 0.89, 46.15], [-9.28, 2.68, 46.13], [-7.77, 6.41, 45.27], [-7.36, 3.64, 45.17], [-5.96, 5.73, 43.86], [-7.83, 1.73, 43.74], [-5.52, 0.23, 42.93], [-9.81, 0.88, 42.79], [-7.29, 0.89, 41.5], [-9.36, 2.75, 41.37], [-7.74, 6.39, 40.55], [-7.38, 3.59, 40.41], [-5.97, 5.74, 39.12], [-7.83, 1.72, 38.99], [-5.52, 0.23, 38.18], [-9.81, 0.88, 38.03], [-7.29, 0.89, 36.74], [-9.36, 2.75, 36.62], [-7.74, 6.39, 35.8], [-7.38, 3.59, 35.65], [-5.97, 5.74, 34.37], [-7.83, 1.72, 34.24], [-5.52, 0.23, 33.42], [-9.81, 0.88, 33.28], [-7.29, 0.89, 31.99], [-9.36, 2.75, 31.86], [-7.74, 6.41, 31.03], [-7.38, 3.6, 30.89], [-5.94, 5.72, 29.63], [-7.73, 1.69, 29.48], [-5.54, 0.25, 28.71], [-9.72, 1.0, 28.56], [-7.18, 0.69, 27.07], [-9.16, 2.92, 27.09], [-9.46, 0.18, 26.41], [-7.24, 4.39, 26.25], [-3.23, 1.3, 48.38], [-3.9, 3.63, 48.46], [-1.44, 2.62, 47.55], [-5.99, 2.9, 47.58], [-3.42, 3.04, 46.15], [-5.35, 4.84, 46.13], [-5.52, 2.11, 45.27], [-3.43, 5.79, 45.17], [-3.72, 1.42, 43.86], [-3.9, 3.88, 43.74], [-1.59, 2.38, 42.93], [-5.89, 3.03, 42.79], [-3.36, 3.04, 41.5], [-5.43, 4.91, 41.37], [-5.5, 2.09, 40.55], [-3.45, 5.74, 40.41], [-3.73, 1.43, 39.12], [-3.91, 3.87, 38.99], [-1.59, 2.38, 38.18], [-5.89, 3.03, 38.03], [-3.36, 3.04, 36.74], [-5.43, 4.91, 36.62], [-5.5, 2.09, 35.8], [-3.45, 5.74, 35.65], [-3.73, 1.43, 34.37], [-3.91, 3.87, 34.24], [-1.59, 2.38, 33.42], [-5.89, 3.03, 33.28], [-3.36, 3.04, 31.99], [-5.43, 4.91, 31.86], [-5.51, 2.1, 31.04], [-3.45, 5.74, 30.94], [-3.74, 1.42, 29.65], [-3.96, 3.85, 29.53], [-1.61, 2.38, 28.65], [-5.93, 2.94, 28.52], [-3.5, 2.86, 27.26], [-5.11, 4.75, 27.12], [-5.14, 1.43, 25.96], [-3.21, 5.44, 25.92], [0.69, 3.45, 48.38], [0.03, 5.79, 48.46], [-7.61, 4.77, 47.55], [-2.07, 5.05, 47.58], [0.51, 5.19, 46.15], [-3.11, 0.53, 46.13], [-1.59, 4.26, 45.27], [-1.18, 1.49, 45.17], [0.21, 3.58, 43.86], [0.02, 6.03, 43.74], [-7.76, 4.54, 42.93], [-1.96, 5.18, 42.79], [0.56, 5.19, 41.5], [-3.19, 0.6, 41.37], [-1.57, 4.24, 40.55], [-1.21, 1.44, 40.41], [0.2, 3.59, 39.12], [0.02, 6.02, 38.99], [-7.76, 4.54, 38.18], [-1.96, 5.18, 38.03], [0.56, 5.19, 36.74], [-3.19, 0.6, 36.62], [-1.57, 4.24, 35.8], [-1.21, 1.44, 35.65], [0.2, 3.59, 34.37], [0.02, 6.02, 34.24], [-7.76, 4.54, 33.42], [-1.96, 5.18, 33.28], [0.56, 5.19, 31.99], [-3.19, 0.6, 31.86], [-1.57, 4.24, 31.05], [-1.2, 1.46, 30.89], [0.2, 3.62, 29.62], [-0.02, 6.05, 29.53], [-7.77, 4.59, 28.68], [-2.04, 5.14, 28.6], [0.46, 5.34, 27.35], [-3.16, 0.42, 27.03], [-1.43, 4.02, 26.57], [-1.16, 1.63, 26.18]], "relaxed_positions_A": [[-6.74, 2.27, 7.54], [-5.05, 3.17, 7.98], [-6.73, 5.13, 8.12], [-6.73, 0.4, 8.36], [-5.05, 1.17, 9.07], [-5.05, 3.65, 9.94], [-6.73, 4.5, 10.62], [-5.05, 6.33, 10.83], [-5.05, 1.69, 11.0], [-6.73, 2.56, 11.62], [-6.73, 4.97, 12.58], [-5.05, 5.82, 13.24], [-5.05, 1.19, 13.4], [-6.73, 3.02, 13.57], [-5.05, 3.87, 14.23], [-5.05, 6.28, 15.18], [-5.05, 0.68, 15.84], [-6.73, 2.51, 16.0], [-5.05, 4.33, 16.17], [-6.73, 5.18, 16.83], [-5.05, 1.14, 17.78], [-6.73, 2.0, 18.44], [-5.05, 3.82, 18.6], [-6.73, 5.65, 18.77], [-6.73, 0.06, 19.4], [-6.69, 2.43, 20.41], [-5.05, 3.33, 21.2], [-6.7, 5.1, 21.13], [-6.7, 0.48, 21.34], [-5.08, 1.3, 22.21], [-5.06, 3.85, 23.17], [-6.82, 4.56, 23.81], [-5.61, 6.31, 24.41], [-5.01, 1.98, 24.16], [-6.92, 2.64, 24.62], [-3.37, 2.27, 7.54], [-1.68, 3.17, 7.98], [-3.36, 5.13, 8.12], [-3.37, 0.4, 8.36], [-1.69, 1.17, 9.07], [-1.68, 3.65, 9.94], [-3.37, 4.5, 10.62], [-1.68, 6.33, 10.83], [-1.68, 1.69, 11.0], [-3.37, 2.56, 11.62], [-3.37, 4.97, 12.58], [-1.68, 5.82, 13.24], [-1.68, 1.19, 13.4], [-3.37, 3.02, 13.57], [-1.68, 3.87, 14.23], [-1.68, 6.28, 15.18], [-1.68, 0.68, 15.84], [-3.37, 2.51, 16.0], [-1.68, 4.33, 16.17], [-3.37, 5.18, 16.83], [-1.68, 1.14, 17.78], [-3.37, 2.0, 18.44], [-1.68, 3.82, 18.6], [-3.37, 5.65, 18.77], [-3.37, 0.05, 19.44], [-3.42, 2.44, 20.44], [-1.72, 3.29, 21.05], [-3.4, 5.17, 21.15], [-3.4, 0.5, 21.41], [-1.69, 1.36, 22.03], [-1.67, 3.81, 22.98], [-3.32, 4.73, 23.92], [-1.34, 6.33, 23.99], [-1.68, 1.87, 23.97], [-3.25, 2.77, 24.81], [-0.0, 2.27, 7.54], [-8.42, 3.17, 7.98], [0.0, 5.13, 8.12], [-0.0, 0.4, 8.36], [-8.42, 1.17, 9.07], [-8.42, 3.65, 9.94], [0.0, 4.5, 10.62], [-8.42, 6.33, 10.83], [-8.42, 1.69, 11.0], [-0.0, 2.56, 11.62], [0.0, 4.97, 12.58], [-8.42, 5.82, 13.24], [-8.42, 1.19, 13.4], [0.0, 3.02, 13.57], [-8.42, 3.87, 14.23], [-8.42, 6.28, 15.18], [-8.42, 0.68, 15.84], [0.0, 2.51, 16.0], [-8.42, 4.33, 16.17], [0.0, 5.18, 16.83], [-8.42, 1.14, 17.78], [0.0, 2.0, 18.44], [-8.42, 3.82, 18.6], [0.0, 5.65, 18.77], [-0.01, 0.04, 19.42], [0.0, 2.46, 20.39], [-8.38, 3.32, 20.94], [0.01, 5.14, 21.21], [-0.02, 0.5, 21.34], [-8.4, 1.27, 21.97], [-8.4, 3.74, 22.87], [0.04, 4.6, 23.51], [1.6, 6.29, 23.82], [-8.43, 1.79, 23.8], [0.11, 2.76, 24.5], [-5.45, 5.67, 48.46], [-7.79, 1.55, 48.53], [-5.33, 0.53, 47.62], [0.21, 0.81, 47.65], [-7.31, 0.95, 46.23], [-9.25, 2.75, 46.2], [-7.73, 6.47, 45.34], [-7.32, 3.7, 45.24], [-5.93, 5.79, 43.93], [-7.8, 1.79, 43.82], [-5.49, 0.3, 43.01], [-9.78, 0.94, 42.86], [-7.26, 0.95, 41.57], [-9.33, 2.82, 41.45], [-7.71, 6.45, 40.63], [-7.35, 3.65, 40.48], [-5.94, 5.8, 39.2], [-7.8, 1.78, 39.07], [-5.49, 0.3, 38.25], [-9.78, 0.94, 38.11], [-7.26, 0.95, 36.82], [-9.33, 2.82, 36.69], [-7.71, 6.45, 35.87], [-7.35, 3.65, 35.73], [-5.94, 5.8, 34.44], [-7.8, 1.78, 34.32], [-5.49, 0.3, 33.5], [-9.78, 0.94, 33.35], [-7.26, 0.95, 32.06], [-9.33, 2.82, 31.94], [-7.72, 6.46, 31.09], [-7.35, 3.65, 30.98], [-5.91, 5.78, 29.71], [-7.71, 1.75, 29.53], [-5.51, 0.34, 28.8], [-9.68, 1.03, 28.62], [-7.13, 0.7, 27.15], [-9.18, 2.96, 27.15], [-9.47, 0.13, 26.47], [-7.25, 4.29, 26.34], [-3.2, 1.36, 48.46], [-3.87, 3.7, 48.53], [-1.41, 2.69, 47.62], [-5.96, 2.96, 47.65], [-3.39, 3.1, 46.23], [-5.32, 4.9, 46.2], [-5.49, 2.17, 45.34], [-3.4, 5.85, 45.24], [-3.69, 1.49, 43.93], [-3.87, 3.94, 43.82], [-1.56, 2.45, 43.01], [-5.85, 3.09, 42.86], [-3.33, 3.1, 41.57], [-5.4, 4.97, 41.45], [-5.47, 2.15, 40.63], [-3.42, 5.81, 40.48], [-3.7, 1.5, 39.2], [-3.88, 3.93, 39.07], [-1.56, 2.45, 38.25], [-5.85, 3.09, 38.11], [-3.33, 3.1, 36.82], [-5.4, 4.97, 36.69], [-5.47, 2.15, 35.87], [-3.42, 5.81, 35.73], [-3.7, 1.5, 34.44], [-3.88, 3.93, 34.32], [-1.56, 2.45, 33.5], [-5.85, 3.09, 33.35], [-3.33, 3.1, 32.06], [-5.4, 4.97, 31.94], [-5.48, 2.15, 31.1], [-3.43, 5.8, 31.01], [-3.7, 1.49, 29.71], [-3.91, 3.91, 29.58], [-1.56, 2.46, 28.69], [-5.89, 3.03, 28.62], [-3.46, 2.94, 27.29], [-5.11, 4.78, 27.15], [-5.17, 1.55, 26.06], [-3.21, 5.45, 25.84], [0.72, 3.51, 48.46], [0.06, 5.85, 48.53], [-7.58, 4.84, 47.62], [-2.03, 5.11, 47.65], [0.54, 5.26, 46.23], [-3.08, 0.6, 46.2], [-1.56, 4.32, 45.34], [-1.15, 1.55, 45.24], [0.24, 3.64, 43.93], [0.05, 6.09, 43.82], [-7.73, 4.6, 43.01], [-1.93, 5.25, 42.86], [0.59, 5.25, 41.57], [-3.15, 0.66, 41.45], [-1.54, 4.3, 40.63], [-1.17, 1.5, 40.48], [0.23, 3.65, 39.2], [0.05, 6.08, 39.07], [-7.73, 4.6, 38.25], [-1.93, 5.25, 38.11], [0.59, 5.25, 36.82], [-3.15, 0.66, 36.69], [-1.54, 4.3, 35.87], [-1.17, 1.5, 35.73], [0.23, 3.65, 34.44], [0.05, 6.08, 34.32], [-7.73, 4.6, 33.5], [-1.93, 5.25, 33.35], [0.59, 5.25, 32.06], [-3.15, 0.66, 31.94], [-1.56, 4.31, 31.1], [-1.17, 1.51, 30.96], [0.22, 3.67, 29.71], [-0.01, 6.1, 29.59], [-7.75, 4.68, 28.75], [-2.02, 5.23, 28.63], [0.47, 5.36, 27.41], [-3.14, 0.47, 27.01], [-1.38, 4.09, 26.58], [-1.12, 1.68, 26.27]], "largest_force_eV_per_A": 0.062}, "notes_on_the_results": {"warnings": ["Alone, the slab of RuSi has states deep in its gap, as a face that isn't fully reconstructed does. Its bare levels, the dipole and the work may therefore be far from a real surface's, and so may the line-up where the crystals hardly bond.", "The joined cell has next to no gap in r²SCAN, so the offsets depend on how the states there are filled."]}, "run_times": ["structure search with the learned potential PET-MAD and D3 (225 atoms): 595 s on 16 vCPUs (AMD EPYC).", "r²SCAN+rVV10 potentials and edges of a bulk crystal in our DFT code, 2 runs (5 to 8 atoms): 4 to 6 s each on 16 vCPUs (AMD EPYC).", "HSE06 band edges of a bulk crystal in our DFT code, 2 runs (5 to 8 atoms): 6 to 9 s each on 16 vCPUs (AMD EPYC).", "r²SCAN+rVV10 relaxation of a slab in our DFT code, 3 runs (105 to 225 atoms): 55 to 2,078 s each on 16 vCPUs (AMD EPYC, Intel Xeon).", "r²SCAN+rVV10 single point of a slab in our DFT code, 3 runs (105 to 225 atoms): 26 to 383 s each on 16 vCPUs (AMD EPYC, Intel Xeon)."]}